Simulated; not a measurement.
{"reaction": "SnClF + HF → SnF2 + HCl", "what": "Protolysis in the gas: the F of HF takes the place of Cl on Sn, and that leaves with its H.", "about": "One reaction of two uncharged molecules in the gas. The first is a precursor for atomic layer or chemical vapour deposition, a fragment of one or the product of its earlier exchanges, and the other a co-reactant, etchant, by-product or radical that it may meet. Such reactions run where doses overlap, and are only analogues of those on a surface. The reaction was listed by rule, so the same pair may react faster in another way, and its molecules may never have been made. Each is taken as a monomer, though some, such as BH3 and many of Al's, dimerise. Formulas show which atoms are joined, and no multiple bonds.", "method": {"program": "PySCF 2.15.1, in Gaussian basis sets with density fitting. Elements beyond Kr have scalar-relativistic core potentials, and lighter ones no relativity.", "search": "The learned potential OrbMol-v2 searched each molecule's shapes, conformers and spins. It sought the path from random guesses with the bonds half made, and by drawing the free molecules together, and followed each saddle down on both sides. Isomers of one complex are taken to interconvert freely.", "structures": "The lowest few forms of each molecule and the lowest path's saddles were relaxed in ωB97X-D3(BJ), in def2-TZVP with def2-SVP on C and H. So were that path's intermediates, and the reactants' complex and the deepest one where the potential binds them by over 34 kJ/mol, in one whole spin. That functional also gave the harmonic vibrations (by finite differences), the dipoles, the Mayer bond orders and the Hirshfeld charges, whose free atoms are spherical, spin-restricted Hartree–Fock ones.", "energies": "Single points on those structures in def2-TZVPD, with no counterpoise correction. ωB97M-V is the main method, and each molecule has the spin that is lowest in it. Open shells are unrestricted, and so is a singlet saddle, pair's complex or molecule with a partly filled d shell, where ωB97X-D3(BJ) finds that lower. Those states were tested for stability only in that functional, from which the others start. The d⁰ molecules of Cr, Ru and Os were tested too, unless a doubt says otherwise, but are taken as open shells only where all four functionals prefer that by 8 kJ/mol or more, since exact exchange favours it. Other singlet molecules are restricted and untested. r²SCAN has no exact exchange, and usually puts barriers too low. Spin–orbit coupling is left out, but for the levels of free O, OH and halogen atoms, which are from separate first-order PBE0 runs in our DFT code.", "CCSD(T)": "On restricted Hartree–Fock orbitals with a frozen core, in def2-TZVPP, plus MP2's change on going to def2-QZVPP. It isn't extrapolated to a complete basis. Transition metals' outer s and p shells, and the d shells of Ga to Br and In to I, are correlated in these valence bases with no counterpoise correction, which overbinds their saddles and complexes (by up to 26 kJ/mol, or 39%, in a few tests in MP2).", "thermal_terms": "Ideal gases at 1 bar, of rigid rotors with unscaled harmonic vibrations, each in one conformer. The entropy of modes under about 100 cm⁻¹ is damped by Grimme's formula. All the methods share these terms.", "rates": "Transition-state theory from the free reactants over each saddle, with Eckart's tunnelling. That is in series with their meeting, as hard spheres 5 Å across, and with the products' parting, by detailed balance with such a meeting (or for a single product, with its falling apart at kT/h). They're forward rates, in the limit of high pressure, with any complex in a steady state. An error of 10 kJ/mol changes one eightfold at 300 °C. The shared entropies' error can be tenfold too, and isn't in the spread."}, "known_errors": ["Against measurements on small molecules, ωB97M-V missed three of our five marks. Its reaction enthalpies are off by 7 kJ/mol on average (8%) in 27 cases with no transition metal, which passed, and by 20 (24%) in 14 with one, which missed. Its 16 rates of abstraction are off threefold on average, which passed. Its 12 other rates are off twentyfold, and their changes between like cases by 106%, which missed. The worst are its only two of transition metals: Ti(NMe2)4 with NH3 is ten million times too slow, for no known reason, and Fe(CO)4 with H2, which changes spin, 20,000 times too fast. Its 20 activation energies are off by 7 kJ/mol (42%), which missed. In that order CCSD(T), which lacks that Ti case, is off by 6%, 16%, elevenfold, eightfold and 21%. Four more cases have no calculated rate. Nearly all the rates are of silanes and germanes, and none is of Mo, W, Ru, Rh or Ir, nor of an exchange between centres, a silylation, an addition to an oxo or a transfer of O.", "In 47 random cases with a rate, most of them small, a separate search from other random starts gave one over ten times higher in 1 (2%), by 300,000 times, and over ten times lower in 2.", "DFT refines only the potential's lowest saddle for a stage, unless that fails. "], "molecules": {"SnClF": {"spin": "singlet", "reacting_bonds": ["Sn–Cl 2.35 Å, order 1.01"], "charges_e": ["Sn +0.57"], "dipole_D": 3.55, "symmetry_number": 1}, "HF": {"spin": "singlet", "reacting_bonds": ["H–F 0.93 Å, order 0.97"], "dipole_D": 1.9, "symmetry_number": 1}, "SnF2": {"spin": "singlet", "reacting_bonds": ["Sn–F 1.93 Å, order 0.84"], "charges_e": ["Sn +0.65"], "dipole_D": 3.76, "symmetry_number": 2}, "HCl": {"spin": "singlet", "reacting_bonds": ["H–Cl 1.28 Å, order 0.99"], "dipole_D": 1.26, "symmetry_number": 1}}, "reaction_enthalpy_at_298_K_kJ_mol": {"ωB97M-V": 15.8, "PW6B95-D3(BJ)": 20.2, "PBE0-D3(BJ)": 23.7, "r²SCAN-D4": 15.8, "CCSD(T)": 19.1, "range": "7.9 kJ/mol, 42% of their mean size", "signs": "agree"}, "of_which_zero_point_kJ_mol": -4.9, "reaction_entropy_at_298_K_J_mol_K": -4.1, "ωB97M-V_reaction_free_energy_at_1_bar_kJ_mol": {"100 °C": 17.3, "200 °C": 17.8, "300 °C": 18.2, "400 °C": 18.7}, "paths": [{"whole_spin": "singlet", "tries": 192, "path": "The lowest found. A lower one may exist.", "stages": [{"saddle_between": "the reactants' complex and the products' complex, by descents in DFT", "imaginary_mode_cm-1": "325i", "enthalpy_over_the_free_reactants_at_298_K_kJ_mol": {"ωB97M-V": -10.0, "PW6B95-D3(BJ)": -6.7, "PBE0-D3(BJ)": -11.2, "r²SCAN-D4": -25.1, "CCSD(T)": -3.5, "range": "21.6 kJ/mol, 191% of their mean size", "signs": "agree"}, "of_which_zero_point_kJ_mol": -2.8, "entropy_at_298_K_J_mol_K": -138.5, "parting": ["Sn–Cl 2.74 Å, order 0.42", "H–F 1.36 Å, order 0.24"], "forming": ["Sn–F 2.08 Å, order 0.53", "H–Cl 1.41 Å, order 0.69"], "charge_on_the_first_reactants_atoms_e": 0.13, "structure_Å": "Sn 0.00 0.00 0.00; Cl -2.69 -0.18 0.47; F 0.01 1.87 0.50; F -1.19 0.36 -1.67; H -2.24 0.16 -0.83"}], "lowest_complexes_found": [{"what": "the reactants' complex", "enthalpy_over_the_free_reactants_at_298_K_kJ_mol": {"ωB97M-V": -36.6, "PW6B95-D3(BJ)": -34.0, "PBE0-D3(BJ)": -35.2, "r²SCAN-D4": -40.5, "range": "6.5 kJ/mol, 18% of their mean size", "signs": "agree"}, "entropy_at_298_K_J_mol_K": -118.9, "parting": ["Sn–Cl 2.42 Å, order 0.83", "H–F 0.95 Å, order 0.88"], "forming": ["Sn–F 2.58 Å, order 0.18", "H–Cl 2.19 Å, order 0.10"], "charge_on_the_first_reactants_atoms_e": -0.05}]}], "rates": {"°C": [100, 200, 300, 400], "log10_rate_constant_cm3_per_molecule_and_s": {"ωB97M-V": [-12.4, -12.4, -12.5, -12.5], "PW6B95-D3(BJ)": [-12.9, -12.8, -12.8, -12.8], "PBE0-D3(BJ)": [-13.0, -12.5, -12.4, -12.4], "r²SCAN-D4": [-11.8, -11.4, -11.3, -11.4], "CCSD(T)": [-13.2, -13.1, -13.1, -13.0], "range": [1.4, 1.7, 1.8, 1.6]}, "ωB97M-V_log10_chance_per_collision": [-3.1, -3.2, -3.3, -3.3], "ωB97M-V_limited_at_300_°C_by": "a saddle", "ωB97M-V_tunnelling_factor_at_the_highest_saddle": [1.0, 1.0, 1.0, 1.0]}, "doubts": ["Some of these results are doubtful; see the notes after them."], "notes_on_the_results": {"doubts": ["Its highest saddle lies below the free reactants in electronic energy, where transition-state theory overstates the rate. No barrier was sought on the way into the complex before it."]}, "run_times": ["search over shapes, conformers and spins, with the learned potential OrbMol-v2, 4 runs (2 to 3 atoms): 10 to 13 s each on 4 vCPUs (AMD EPYC).", "ωB97X-D3(BJ) relaxations and vibrations, and single points in four functionals, in PySCF, 4 runs (2 to 3 atoms): 8 to 48 s each on 4 vCPUs (AMD EPYC).", "search for a reaction's path, with the learned potential OrbMol-v2, 2 runs (5 atoms): 92 to 179 s each on 16 vCPUs (AMD EPYC).", "ωB97X-D3(BJ) saddle search and vibrations, and single points in four functionals, in PySCF (5 atoms): 459 s on 8 vCPUs (AMD EPYC).", "ωB97X-D3(BJ) relaxation of a complex, its vibrations, and single points in four functionals, in PySCF (5 atoms): 140 s on 8 vCPUs (AMD EPYC).", "CCSD(T) in a triple-zeta basis, and MP2 in that and a quadruple-zeta one, in PySCF (5 atoms): 88 s on 8 vCPUs (AMD EPYC).", "CCSD(T) in a triple-zeta basis, and MP2 in that and a quadruple-zeta one, in PySCF, 4 runs (2 to 3 atoms): 4 to 70 s each on 4 vCPUs (AMD EPYC)."]}